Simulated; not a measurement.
{"series": "Adsorption of oxidants on bare CoSi₂(111), ending in a Si–Co–Si trilayer", "what_changes": "the oxidant", "about": "These values are gathered from the members' own records, and the series may have further members that aren't given here. A pair of members is compared in the methods that have both. The methods disagree on it if two put it in opposite orders, each by more than any stated margin, and it's otherwise too close to tell if one is within that margin. Signs are counted likewise. A percentage is null where the mean size is within the margin. Agreement between methods doesn't show that they're right.", "quantities": [{"quantity": "adsorption energy, in eV", "methods_and_checks": ["Plane-wave PAW DFT, with one adsorbate in a periodic slab's cell. A learned potential proposed the poses, r²SCAN+rVV10 relaxed the best, and the other functionals took its lowest structure, which they relaxed again on metals and left as it was elsewhere, so another form may be lower in them. Each value is for the lowest structure found in which the adsorbate stays whole, counted from the clean slab and the free adsorbate, and is negative for binding. A member that reacted in every start, or in effect in its lowest structure, is missing. Reactions weren't searched for and no barrier was calculated, so a member with no remark on a lower product may be only metastable too. Members can also differ in their cell, as each one's coverage shows, and unlike surfaces in their slab's thickness and in how fully they're ended."], "members": [{"member": "H2O", "note": "0.9 per nm²; O bonded to the surface's Si at 1.99 Å; its class is unchecked against measurements", "r²SCAN+rVV10": -0.53, "rev-vdW-DF2": -0.36, "vdW-DF2": -0.16, "RPBE": -0.06}, {"member": "H2O2", "note": "0.9 per nm²; O bonded to the surface's Co at 2.10 Å; the search also met a lower product of a reaction, at -5.66 eV in r²SCAN+rVV10; its class is unchecked against measurements; its own record has a doubt", "r²SCAN+rVV10": -0.34}, {"member": "O2", "note": "0.9 per nm²; O bonded to the surface's Si at 1.69 Å, with 1 Co–Si bond of the slab opened; the search also met a lower product of a reaction, at -6.03 eV in r²SCAN+rVV10; its class is unchecked against measurements", "r²SCAN+rVV10": -2.2, "rev-vdW-DF2": -2.07, "RPBE": -1.67}, {"member": "O3", "note": "0.9 per nm²; O bonded to the surface's Si at 1.77 Å; the search also met a lower product of a reaction, at -11.93 eV in r²SCAN+rVV10; its class is unchecked against measurements", "r²SCAN+rVV10": -3.83, "rev-vdW-DF2": -3.32}, {"member": "N2O", "note": "0.9 per nm²; N bonded to the surface's Co at 1.88 Å; the search also met a lower product of a reaction, at -3.44 eV in r²SCAN+rVV10; its class is unchecked against measurements", "r²SCAN+rVV10": -1.58, "rev-vdW-DF2": -1.34}, {"member": "CO2", "note": "0.9 per nm²; C bonded to the surface's Co at 1.85 Å; its class is unchecked against measurements", "r²SCAN+rVV10": -0.96, "rev-vdW-DF2": -0.68, "vdW-DF2": 0.21}], "agreement": {"margin": 0.05, "all methods": {"on_each_member's_sign": {"agree": 4, "disagree": 1}, "on_each_pair's_order": {"agree": 9, "disagree": 1}}, "rev-vdW-DF2 against r²SCAN+rVV10": {"on_each_member's_sign": {"agree": 5, "disagree": 0}, "on_each_pair's_order": {"agree": 10, "disagree": 0}, "mean_difference": 0.266, "mean_absolute_difference_as_percent_of_the_mean_size": 14.6, "mean_absolute_difference_in_changes_between_members_as_percent_of_their_mean_size": 11.1}, "vdW-DF2 against r²SCAN+rVV10": {"on_each_member's_sign": {"agree": 1, "disagree": 1}, "on_each_pair's_order": {"agree": 0, "disagree": 1}, "mean_difference": 0.77, "mean_absolute_difference_as_percent_of_the_mean_size": 103.4, "mean_absolute_difference_in_changes_between_members_as_percent_of_their_mean_size": 186.0}, "RPBE against r²SCAN+rVV10": {"on_each_member's_sign": {"agree": 2, "disagree": 0}, "on_each_pair's_order": {"agree": 1, "disagree": 0}, "mean_difference": 0.5, "mean_absolute_difference_as_percent_of_the_mean_size": 36.6, "mean_absolute_difference_in_changes_between_members_as_percent_of_their_mean_size": 3.6}}}]}